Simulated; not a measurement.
{"title": "Diffusion of Cu through hexagonal MoC, as an interstitial", "series": ["Cu in conducting carbides, between the sites", "Guests in hexagonal MoC, between the sites"], "method": "Plane-wave PAW DFT in our DFT code, in a neutral periodic cell of the ideal crystal, of fixed size, at 0 K, with no zero-point energy or spin–orbit coupling. The learned potential PET-OMat-S 1.0 proposed starting structures, and gives none of the values. r²SCAN relaxed them with quicker settings: a 2×2×2 k-mesh, a smearing of 0.2 eV, coarser grids, larger cores for a host's late metals, and plane waves that fade out around 390 eV. r²SCAN's energies are single points at those structures, on a 6×6×6 mesh (interpolated from a coarser one) with that cutoff at 450 eV and a search for lower electronic and magnetic states, and are extrapolated from a smearing of 0.1 eV to none. PBEsol, RPBE and optB86b-vdW gave single points on the coarse mesh, with spin only where r²SCAN has moments and with those structures stretched to each one's own lattice, and take r²SCAN's correction for the mesh. HSE06 did likewise at r²SCAN's lattice, for r²SCAN's lowest form and highest saddle alone, though a hybrid on so coarse a mesh is unreliable in a conductor.", "search": "The potential found 4 forms and tried 49 paths between them. r²SCAN then made 10 relaxations, screened the saddles that could matter by single points, and made 3 climbing-image elastic bands, from bent starts. No saddle's vibrations were calculated. The search lets the guest push out a host atom that stays near, but adds no other defect to the ideal crystal. This is diffusion through the perfect lattice, while in a real film grain boundaries are often much faster.", "definitions": "The migration barrier is the highest saddle of the lowest path found on which the guest can travel without end, over the defect's lowest form. The highest saddle over the guest's own element is the solution energy plus the barrier. The guest comes from face-centred cubic Cu. The host's formation energy takes its carbon from diamond. A relaxation volume is by how much the defect would swell the crystal at a fixed shape (which the bulk modulus also assumes), and directions are on the conventional cell's three axes.", "known_errors": "Interstitials' barriers in compounds haven't been checked against measurements. In tests, a final mesh 1.6 times as dense moved 9 barriers by 0.01 eV on average (0.4% of their size, and 0.03 eV at most), and 21 vacancies' formation energies by 0.03 eV on average (1.4% of their size, and 0.13 eV at most). Cells of twice the size moved 14 barriers by 0.09 eV on average (3.0% of their size, and 0.39 eV at most), and 12 vacancies' formation energies by 0.07 eV on average (2.3% of their size, and 0.29 eV at most). VASP in our DFT code's place moved 7 barriers by 0.01 eV on average (0.3% of their size, and 0.02 eV at most), and 4 vacancies' formation energies by 0.01 eV on average (0.3% of their size, and 0.02 eV at most). The search can miss a lower path or form. Of 53 routes that a test searched again, twice as hard and with other potentials, 4 ended with a saddle or a resting form over 0.1 eV lower, and 2 with one that much higher, by up to 23% of the barrier. ", "host": {"name": "hexagonal MoC", "structure": "WC type", "space_group": "P-6m2 (187)", "r²SCAN lattice constants, Å": [2.912, 2.912, 2.817], "r²SCAN bulk modulus, GPa": 365, "supercell": "128 sites, at least 11.27 Å from their images", "formation energy, eV per atom": {"r²SCAN": -0.21, "PBEsol": -0.23, "RPBE": -0.18, "optB86b-vdW": -0.23}, "r²SCAN mean Bader charges, e": {"Mo": 1.34, "C": -1.34}, "r²SCAN chemical potentials, in eV from the pure elements'": {"Mo-rich": {"Mo": 0.0, "C": -0.43}, "C-rich": {"Mo": -0.43, "C": 0.0}}}, "values": {"migration barrier, eV": {"r²SCAN": 2.85, "PBEsol": 2.57, "RPBE": 2.49, "optB86b-vdW": 2.59, "HSE06": 2.83}, "solution energy, eV": {"r²SCAN": 5.83, "PBEsol": 5.82, "RPBE": 5.91, "optB86b-vdW": 5.86}, "highest saddle over the guest's own element, eV": {"r²SCAN": 8.68, "PBEsol": 8.39, "RPBE": 8.4, "optB86b-vdW": 8.45}, "directions": "That barrier is for travel within the (0 0 1) plane or any equivalent.", "migration barrier in all three dimensions (an upper bound), eV": {"r²SCAN": 4.89, "PBEsol": 5.1, "RPBE": 4.65, "optB86b-vdW": 4.88}, "agreement": "r²SCAN, PBEsol, RPBE and optB86b-vdW put the migration barrier from 2.49 to 2.85 eV, a spread of 13% of r²SCAN's value."}, "rates": {"about": "Each is log₁₀ of a rate in s⁻¹, as ν exp(−E/kT) with that functional's energy. ν is 8.1 THz, the frequency in a sine-shaped well of the limiting hop's r²SCAN height, length and mass. That leaves out the entropy and the number of equivalent hops, which can add two or more decades, and an error of 0.1 eV is 0.75 decades at 400 °C.", "one interstitial's passages over the highest saddle": {"100 °C": {"r²SCAN": -25.6, "PBEsol": -21.8, "RPBE": -20.7, "optB86b-vdW": -22.1}, "400 °C": {"r²SCAN": -8.4, "PBEsol": -6.3, "RPBE": -5.7, "optB86b-vdW": -6.5}, "800 °C": {"r²SCAN": -0.5, "PBEsol": 0.8, "RPBE": 1.2, "optB86b-vdW": 0.7}}}, "the lowest form, in r²SCAN": {"form": "The guest lies off the sites, 1.68 Å from the nearest.", "guest's nearest atoms' distances, Å": {"C": [1.84, 1.84, 1.84], "Mo": [2.33, 2.33, 2.33, 2.33, 2.33, 2.33]}, "guest's Bader charge, e": -0.08, "guest's Bader volume, Å³": 8.1, "guest's moment, μB": 0.0, "relaxation volume, Å³": 13.6, "atoms around the guest (x y z from it, Å)": "C -1.59 0.92 0.00; C 1.59 0.92 0.00; C 0.00 -1.84 0.00; Mo 0.00 1.80 -1.48; Mo 0.00 1.80 1.48; Mo -1.56 -0.90 1.48; Mo 1.56 -0.90 1.48; Mo -1.56 -0.90 -1.48; Mo 1.56 -0.90 -1.48; C 0.00 -1.70 -2.82; C -1.47 0.85 2.82; C 1.47 0.85 2.82; C 0.00 -1.70 2.82; C -1.47 0.85 -2.82; C 1.47 0.85 -2.82; C -2.94 -1.70 0.00; C 2.94 -1.70 0.00; C 0.00 3.40 0.00"}, "the highest saddle, in r²SCAN": {"on a hop in which": "an atom of C moves 1.71 Å and the guest moves 1.64 Å", "guest's nearest atoms' distances, Å": {"C": [1.98, 2.13, 2.2], "Mo": [2.24, 2.24, 2.3, 2.3]}, "guest's Bader charge, e": -0.07, "guest's Bader volume, Å³": 9.4, "guest's moment, μB": 0.0, "relaxation volume, Å³": 14.0, "atoms around the guest (x y z from it, Å)": "C -1.35 -1.45 0.00; C 1.49 1.52 0.00; C -1.55 1.56 0.00; Mo 1.63 -0.11 1.53; Mo 1.63 -0.11 -1.53; Mo -1.67 -0.07 -1.58; Mo -1.67 -0.07 1.58; Mo -0.02 2.37 1.42; Mo -0.02 2.37 -1.42; Mo -0.05 -2.63 1.40; C -0.01 -0.96 2.83; Mo -0.05 -2.63 -1.40; C -0.01 -0.96 -2.83; C -2.91 -1.02 0.00; C 2.95 -0.96 0.00"}, "path": {"about": "Energies here are r²SCAN's with the quicker settings, over form A, which is the lowest with the final ones. These hops can be repeated without end, and each round advances the guest by 2.52 Å along [1 -1 0] on average.", "forms": {"A": {"energy, eV": 0.0, "form": "The guest lies off the sites, 1.68 Å from the nearest."}, "B": {"energy, eV": 1.35, "form": "The guest is on a site of C, 0.08 Å from its centre. An atom of C (1.9 Å from the guest) lies off the sites, 1.58 Å from an atom of C."}}, "hops": [{"from": "A", "to": "B", "in which": "an atom of C moves 1.71 Å and the guest moves 1.64 Å", "top, eV": 2.77}, {"from": "B", "to": "A", "in which": "an atom of C moves 1.71 Å and the guest moves 1.64 Å", "top, eV": 2.77}]}, "run_times": ["r²SCAN relaxation of the perfect supercell, in our DFT code (128 atoms): 54 s on 16 vCPUs (AMD EPYC).", "r²SCAN single points at the full cutoff, on the fine mesh with a search for lower electronic states, and on the coarse mesh, in our DFT code, 4 runs (128 to 129 atoms): 450 to 913 s each on 16 vCPUs (AMD EPYC).", "single points in PBEsol, RPBE, optB86b-vdW, in our DFT code, 2 runs (128 to 129 atoms): 96 to 577 s each on 8 vCPUs (AMD EPYC).", "relaxations of a reference crystal or molecule in each functional, in our DFT code, 8 runs (1 to 8 atoms): 5 to 15 s each on 8 vCPUs (AMD EPYC).", "a search for forms and paths with the learned potential PET-OMat-S 1.0, which only proposes structures (129 atoms): 6,532 s on 8 vCPUs (AMD EPYC).", "a stretch of the search for the lowest path, which is many r²SCAN relaxations and elastic bands, in our DFT code (129 atoms): 1,862 s on 16 vCPUs (AMD EPYC).", "single points in HSE06, in our DFT code (129 atoms): 51 s on one H200."]}